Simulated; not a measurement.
{"formula": "Sr2Cu7", "space_group": "R-3m", "property": "plasma frequency and Fermi velocity", "method": {"name": "r²SCAN", "program": "The DFT code and BoltzTraP2 26.3.1", "known_error": "In our tests on 28 metals, its plasma frequencies missed the measured ones by 13% in the median and were mostly too high, most of all in the magnets Fe and FeSn, at 1.7 and 2.6 times the measured."}, "notes": ["BoltzTraP2 interpolated the bands from 4446 irreducible k-points. The sums over the Fermi surface are at 300 K, without spin–orbit coupling. The plasma frequency is Drude's, unscreened. All electrons are taken to have one mean free path λ, which isn't calculated. Correlations that make electrons heavier are left out."], "structure": {"cell": {"a": 5.31, "c": 37.046}, "sites": [["Sr", "6c", 0, 0, 0.3512], ["Sr", "6c", 0, 0, 0.449], ["Cu", "3a", 0, 0, 0], ["Cu", "6c", 0, 0, 0.114], ["Cu", "6c", 0, 0, 0.2208], ["Cu", "9d", 0.5, 0, 0.5], ["Cu", "18h", 0.163, 0.837, 0.9398]], "relaxed_in": "r²SCAN", "starting_structure": "a guess, made by putting other elements into a known structure and scaling its cell"}, "values": {"plasma_frequency_eV": 3.44, "rms_fermi_velocity_1e5_m_per_s": 4.15, "resistivity_times_mean_free_path_1e-16_ohm_m2": 21.0, "lowest_plasma_frequency_eV": 3.38, "highest_plasma_frequency_eV": 3.54, "resistivity_times_mean_free_path_along_best_axis_1e-16_ohm_m2": 17.6, "resistivity_times_mean_free_path_along_worst_axis_1e-16_ohm_m2": 23.3}, "ground_state": {"method": "r²SCAN", "program": "dft", "energy_above_hull_meV_per_atom": 56, "magnetic_order": "none"}, "notes_on_the_results": {"notes": ["The plasma frequency is 3.38 eV in the ab plane and 3.54 along c, with a root mean square of 3.44. On their own k-mesh, these sums have 0.44 states per eV and atom at the Fermi level.", "The resistivity times λ is 23.3 × 10⁻¹⁶ Ω m² in the ab plane and 17.6 along c, with a harmonic mean of 21.0."]}, "run_times": {"this_property": ["r²SCAN single point with band energies, 23 runs (18 atoms, 200 k-points): from 12 s (bands at 42 k-points) to 1.7 min (bands at 320 k-points) on 16 vCPUs, summing to 21 min.", "BoltzTraP2, band interpolation and Boltzmann transport, 5 runs (18 atoms, 11 bands): from 4 s (42 irreducible k-points) to 21 s (1,572 irreducible k-points) on 4 vCPUs (AMD EPYC), summing to 47 s.", "BoltzTraP2, band interpolation and Boltzmann transport (18 atoms, 11 bands, 4,446 irreducible k-points): 81 s on 32 vCPUs (Intel Xeon).", "Together these used 6.3 vCPU-hours."]}}